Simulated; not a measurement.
{"material": "amorphous Si₆₈La₂₁Al₁₁ oxynitride with 33% N", "family": "silicate, aluminate and oxynitride glasses", "design": {"Al": 11, "Mg": 0, "Sr": 0, "La": 21, "Y": 0, "Sc": 0, "Ta": 0, "Ti": 0, "nitrogen": 33}, "nominal_atomic_percent": {"Si": 26.36, "La": 8.14, "Al": 4.26, "O": 41.02, "N": 20.21}, "method": "One small cell of this glass, which a learned potential quenched from the melt. r²SCAN in the DFT code relaxed the atoms without spin, in a cell whose volume the potential had set, and HSE06 was run on the result. A gap lies between a cell's highest filled and lowest empty levels at Γ, so tail and defect states count. The formation energy is from the elements' crystals and O₂ and N₂ molecules, with no correction. The quench is many orders of magnitude faster than any real melt's, and the glass has no hydrogen or pores, so a deposited film may be denser or lighter. This composition may crystallise, unmix or lose nitrogen when it is really melted.", "check_against_measurements": "None of these values has been checked against measurements.", "atoms_in_the_cell": {"Al": 4, "La": 6, "N": 16, "O": 33, "Si": 21}, "shows_crystalline_order": false, "formation_energy_ev_per_atom": -2.455, "r2scan_gap_ev": 3.537, "hse06_gap_ev": 4.559, "relaxation": {"converged": true, "steps": 6, "energy_change_ev": -0.11, "largest_force_left_ev_per_angstrom": 0.055}, "structure_from_the_learned_potential": {"cubic_cell_side_angstrom": 10.21, "positions_angstrom": {"Al": [[3.064, 9.829, 6.148], [7.863, 4.029, 7.69], [2.169, 4.581, 0.712], [4.255, 2.317, 1.042]], "La": [[2.521, 3.452, 4.633], [6.232, 5.907, 5.671], [8.793, 7.491, 2.391], [8.531, 9.045, 9.107], [1.596, 10.095, 3.546], [0.504, 7.253, 6.173]], "N": [[2.729, 1.113, 0.948], [4.626, 4.695, 8.032], [2.143, 6.438, 0.462], [5.138, 7.666, 4.568], [8.795, 0.884, 6.043], [5.443, 2.504, 9.832], [1.369, 0.186, 7.016], [3.639, 5.628, 5.588], [1.466, 3.236, 9.774], [10.076, 1.981, 1.466], [6.976, 2.46, 7.538], [2.575, 8.968, 9.45], [2.464, 8.32, 5.182], [0.49, 8.106, 8.568], [8.334, 6.727, 9.974], [8.171, 3.825, 5.835]], "O": [[0.063, 2.622, 7.466], [0.79, 1.949, 4.95], [7.47, 1.535, 2.401], [6.489, 1.857, 4.804], [4.278, 9.467, 7.38], [7.936, 1.307, 9.994], [0.551, 0.549, 9.539], [5.946, 5.393, 10.153], [3.196, 8.74, 1.82], [6.043, 7.823, 8.808], [9.22, 3.781, 3.342], [8.548, 8.433, 6.744], [6.491, 0.1, 8.422], [7.23, 5.73, 7.763], [7.325, 9.194, 4.506], [1.58, 3.889, 2.315], [8.404, 6.1, 4.457], [0.481, 5.012, 5.164], [0.172, 5.195, 8.57], [4.918, 2.411, 2.671], [4.862, 9.784, 10.174], [3.015, 6.486, 3.14], [2.54, 6.567, 7.939], [0.89, 7.933, 2.41], [5.419, 10.164, 3.148], [2.14, 4.091, 7.171], [6.635, 7.933, 2.321], [8.368, 3.996, 9.356], [8.886, 9.693, 1.32], [9.835, 4.905, 1.097], [3.176, 0.886, 4.922], [9.881, 9.036, 4.586], [3.842, 4.057, 0.622]], "Si": [[3.334, 5.29, 7.232], [1.278, 9.655, 8.544], [3.535, 7.111, 4.642], [10.174, 3.596, 2.073], [1.193, 1.723, 0.304], [8.576, 9.471, 5.486], [7.585, 2.168, 5.983], [6.08, 1.439, 3.276], [0.954, 3.732, 8.255], [8.567, 1.073, 1.293], [1.918, 7.369, 9.244], [0.246, 1.378, 6.371], [5.24, 9.282, 8.638], [6.659, 1.691, 8.981], [6.815, 6.397, 9.237], [9.166, 4.65, 4.731], [2.302, 7.322, 1.929], [3.332, 9.746, 0.527], [9.223, 5.268, 9.813], [6.024, 8.702, 3.594], [4.991, 4.168, 9.558]]}}, "structure_relaxed_by_dft": {"cubic_cell_side_angstrom": 10.21, "positions_angstrom": {"Al": [[3.071, 9.857, 6.151], [7.859, 4.039, 7.68], [2.184, 4.585, 0.721], [4.29, 2.308, 1.034]], "La": [[2.483, 3.455, 4.684], [6.195, 5.862, 5.642], [8.781, 7.471, 2.376], [8.523, 9.045, 9.075], [1.581, 10.077, 3.567], [0.491, 7.278, 6.152]], "N": [[2.753, 1.114, 0.92], [4.611, 4.689, 8.034], [2.132, 6.436, 0.479], [5.14, 7.643, 4.563], [8.797, 0.889, 6.056], [5.466, 2.513, 9.83], [1.365, 0.171, 7.008], [3.624, 5.644, 5.6], [1.478, 3.248, 9.781], [10.072, 1.98, 1.445], [6.974, 2.471, 7.527], [2.559, 8.966, 9.461], [2.474, 8.348, 5.172], [0.481, 8.108, 8.557], [8.323, 6.713, 9.978], [8.205, 3.822, 5.832]], "O": [[0.067, 2.61, 7.502], [0.771, 1.967, 4.983], [7.472, 1.495, 2.377], [6.51, 1.884, 4.788], [4.268, 9.433, 7.394], [7.946, 1.276, 9.969], [0.559, 0.561, 9.53], [5.948, 5.386, 10.147], [3.202, 8.736, 1.819], [6.063, 7.835, 8.823], [9.219, 3.787, 3.322], [8.569, 8.448, 6.733], [6.477, 0.111, 8.4], [7.224, 5.733, 7.756], [7.314, 9.225, 4.534], [1.57, 3.884, 2.306], [8.413, 6.091, 4.446], [0.493, 5.013, 5.137], [0.149, 5.184, 8.569], [4.951, 2.41, 2.66], [4.862, 9.774, 10.175], [3.018, 6.482, 3.146], [2.524, 6.575, 7.946], [0.898, 7.92, 2.452], [5.411, 10.166, 3.193], [2.125, 4.105, 7.183], [6.642, 7.96, 2.339], [8.339, 3.984, 9.358], [8.923, 9.683, 1.29], [9.828, 4.905, 1.084], [3.164, 0.937, 4.948], [9.874, 9.037, 4.582], [3.854, 4.047, 0.637]], "Si": [[3.326, 5.3, 7.246], [1.281, 9.653, 8.541], [3.532, 7.116, 4.643], [10.167, 3.592, 2.054], [1.209, 1.723, 0.294], [8.582, 9.482, 5.481], [7.603, 2.176, 5.979], [6.093, 1.429, 3.275], [0.95, 3.736, 8.265], [8.571, 1.048, 1.271], [1.902, 7.366, 9.254], [0.244, 1.377, 6.4], [5.245, 9.284, 8.639], [6.664, 1.688, 8.967], [6.809, 6.395, 9.229], [9.179, 4.654, 4.714], [2.301, 7.325, 1.951], [3.336, 9.734, 0.525], [9.201, 5.254, 9.809], [6.031, 8.707, 3.62], [4.988, 4.168, 9.56]]}}, "run_times": ["a learned potential's quench at 7 K/ps in LAMMPS, 4 melts to a run, 4 runs (397 to 400 atoms): 4,510 to 5,756 s each on 4 vCPUs (AMD EPYC).", "a learned potential's quench of 6 small cells in LAMMPS (80 atoms): 226 s on 4 vCPUs (AMD EPYC).", "r²SCAN relaxation, 6 runs (80 atoms): 35 to 79 s each on 16 vCPUs (AMD EPYC, Intel Xeon).", "r²SCAN single point, 6 runs (80 atoms): 6 to 13 s each on 16 vCPUs (AMD EPYC, Intel Xeon).", "HSE06 single point, 6 runs (80 atoms): 18 to 56 s each on 16 vCPUs (AMD EPYC, Intel Xeon)."]}